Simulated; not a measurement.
{"series": "The slip by 1/3[-1 2 -1 0] on (1 0 -1 0) in wurtzite BeO, by biaxial strain", "what_changes": "the biaxial strain", "about": "These values are gathered from the members' own records, and the series may have further members that aren't given here. A pair of members is compared in the methods that have both. The methods disagree on it if two put it in opposite orders, each by more than any stated margin, and it's otherwise too close to tell if one is within that margin. Signs are counted likewise. A percentage is null where the mean size is within the margin. Agreement between methods doesn't show that they're right.", "quantities": [{"quantity": "the highest energy on the straight path, in mJ/m²", "methods_and_checks": [{"for": ["−2% of biaxial strain", "+2% of biaxial strain"], "about": "r²SCAN relaxed a member in the DFT code, with plane waves and PAW, and any other functional is a single point on that structure, scaled to its own volume but for HSE06 and TASK. The strain lies in the fault's plane, and the crystal is free along the normal. The energy of slip hasn't been checked against measurements. The effect of strain or of carriers hasn't been checked against measurements."}, {"for": ["none"], "about": "r²SCAN relaxed a member in the DFT code, with plane waves and PAW, and any other functional is a single point on that structure, scaled to its own volume but for HSE06 and TASK. The energy of slip hasn't been checked against measurements."}], "members": [{"member": "−2% of biaxial strain", "r2SCAN": 2598.0, "HSE06": 2624.0, "PBEsol": 2460.0, "LDA": 2614.0}, {"member": "none", "r2SCAN": 2681.0, "HSE06": 2704.0, "PBEsol": 2567.0, "LDA": 2733.0}, {"member": "+2% of biaxial strain", "r2SCAN": 2741.0, "HSE06": 2760.0, "PBEsol": 2643.0, "LDA": 2818.0}], "agreement": {"margin": 5.0, "all methods": {"on_each_member's_sign": {"agree": 3, "disagree": 0}, "on_each_pair's_order": {"agree": 3, "disagree": 0}}, "HSE06 against r2SCAN": {"on_each_member's_sign": {"agree": 3, "disagree": 0}, "on_each_pair's_order": {"agree": 3, "disagree": 0}, "mean_difference": 22.7, "mean_absolute_difference_as_percent_of_the_mean_size": 0.8, "mean_absolute_difference_in_changes_between_members_as_percent_of_their_mean_size": 4.9}, "PBEsol against r2SCAN": {"on_each_member's_sign": {"agree": 3, "disagree": 0}, "on_each_pair's_order": {"agree": 3, "disagree": 0}, "mean_difference": -117.0, "mean_absolute_difference_as_percent_of_the_mean_size": 4.4, "mean_absolute_difference_in_changes_between_members_as_percent_of_their_mean_size": 28.0}, "LDA against r2SCAN": {"on_each_member's_sign": {"agree": 3, "disagree": 0}, "on_each_pair's_order": {"agree": 3, "disagree": 0}, "mean_difference": 48.3, "mean_absolute_difference_as_percent_of_the_mean_size": 1.8, "mean_absolute_difference_in_changes_between_members_as_percent_of_their_mean_size": 42.7}}}, {"quantity": "the highest energy on the path that relaxes sideways, in mJ/m²", "methods_and_checks": [{"for": ["−2% of biaxial strain", "+2% of biaxial strain"], "about": "r²SCAN relaxed a member in the DFT code, with plane waves and PAW, and any other functional is a single point on that structure, scaled to its own volume but for HSE06 and TASK. The strain lies in the fault's plane, and the crystal is free along the normal. The energy of slip hasn't been checked against measurements. The effect of strain or of carriers hasn't been checked against measurements."}, {"for": ["none"], "about": "r²SCAN relaxed a member in the DFT code, with plane waves and PAW, and any other functional is a single point on that structure, scaled to its own volume but for HSE06 and TASK. The energy of slip hasn't been checked against measurements."}], "members": [{"member": "−2% of biaxial strain", "r2SCAN": 2482.0, "HSE06": 2482.0, "PBEsol": 2416.0, "LDA": 2605.0}, {"member": "none", "r2SCAN": 2467.0, "HSE06": 2447.0, "PBEsol": 2432.0, "LDA": 2642.0}, {"member": "+2% of biaxial strain", "r2SCAN": 2422.0, "HSE06": 2384.0, "PBEsol": 2400.0, "LDA": 2620.0}], "agreement": {"margin": 5.0, "all methods": {"on_each_member's_sign": {"agree": 3, "disagree": 0}, "on_each_pair's_order": {"agree": 1, "disagree": 2}}, "HSE06 against r2SCAN": {"on_each_member's_sign": {"agree": 3, "disagree": 0}, "on_each_pair's_order": {"agree": 3, "disagree": 0}, "mean_difference": -19.3, "mean_absolute_difference_as_percent_of_the_mean_size": 0.8, "mean_absolute_difference_in_changes_between_members_as_percent_of_their_mean_size": 63.3}, "PBEsol against r2SCAN": {"on_each_member's_sign": {"agree": 3, "disagree": 0}, "on_each_pair's_order": {"agree": 2, "disagree": 1}, "mean_difference": -41.0, "mean_absolute_difference_as_percent_of_the_mean_size": 1.7, "mean_absolute_difference_in_changes_between_members_as_percent_of_their_mean_size": 73.3}, "LDA against r2SCAN": {"on_each_member's_sign": {"agree": 3, "disagree": 0}, "on_each_pair's_order": {"agree": 1, "disagree": 2}, "mean_difference": 165.0, "mean_absolute_difference_as_percent_of_the_mean_size": 6.7, "mean_absolute_difference_in_changes_between_members_as_percent_of_their_mean_size": 125.0}}}]}